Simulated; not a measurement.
{"formula": "Li2NpS3", "space_group": "C2/m", "property": "effective masses", "method": {"name": "r²SCAN without spin–orbit coupling or phonons, as the bare bands' conductivity masses, averaged over each edge's carriers at 300 K", "program": "The DFT code and BoltzTraP2 26.3.1"}, "notes": ["A carrier's mass is the harmonic mean over directions.", "The distance to the next band is the least at one k-point, among the states within 0.1 eV of the edge.", "The masses are averaged over magnetic domains.", "The moments are held in their order, which a real crystal may have lost at 300 K. Another order, even of nearly the same energy, can halve or double a heavy mass.", "Values are capped at 50 mₑ. A heavier mass is only rough, and the interpolation's noise can make it far too light.", "In reality an actinide's 5f bands are much changed by spin–orbit coupling and by correlation, which are left out, so the figures for any edge that is made of them are only a rough guide.", "The remaining notes are on the crystal's structure and ground state.", "A partly filled 5f shell has several states in r²SCAN, and a calculation can end in one that is up to 0.1 eV per atom above the lowest, with another gap and another ranking of the magnetic orders.", "The ground state's moments on neptunium are the spins alone, without the orbital moments that spin–orbit coupling brings. The real moments on neptunium, and their order, may be quite different, or they may vanish.", "r²SCAN puts the filled 5f levels of neptunium too high and the empty ones too low, so the real gap may be much wider than r²SCAN's.", "With spin–orbit coupling a gap in r²SCAN is usually too narrow, so it needn't be nearer the real one than the gap without.", "r²SCAN can choose the wrong magnetic order, or give one to a crystal that really has none."], "caution": "Some of these results are doubtful; see the notes after them.", "values": {"electron_mass_mₑ": "over 50", "electron_masses_by_direction_mₑ": {"at 4° from a": 37, "along b": 41, "at 4° from the normal to the ab plane": "over 50"}, "electron_density_of_states_mass_mₑ": 22, "effective_density_of_conduction_states_at_300_K_per_cm3": 2.5e+21, "distance_to_the_next_conduction_band_of_its_spin_eV": 0.02, "hole_mass_mₑ": 12, "hole_masses_by_direction_mₑ": {"at 2° from the normal to the ab plane": 8.2, "at 2° from a": 13, "along b": 18}, "hole_density_of_states_mass_mₑ": 9.1, "effective_density_of_valence_states_at_300_K_per_cm3": 6.9e+20, "distance_to_the_next_valence_band_of_its_spin_eV": 0.02}, "structure": {"cell": {"a": 6.742, "b": 11.657, "c": 6.528, "beta": 110.19}, "sites": [["Li", "2a", 0, 0, 0], ["Li", "2d", 0, 0.5, 0.5], ["Li", "4g", 0, 0.3343, 0], ["Np", "4h", 0, 0.1665, 0.5], ["S", "4i", 0.2412, 0, 0.752], ["S", "8j", 0.2466, 0.1708, 0.2528]], "relaxed_in": "r²SCAN", "starting_structure": "a guess, made by putting other elements into another crystal's structure, and relaxing or resizing it with learned potentials"}, "ground_state": {"method": "r²SCAN", "program": "dft", "energy_above_hull_meV_per_atom": 0, "magnetic_order": "antiferromagnetic"}, "notes_on_the_results": {"notes": ["Electrons: 36.8 mₑ at 4° from a, 40.6 along b and 170 at 4° from the normal to the ab plane, with a harmonic mean of 52. Their density-of-states mass, with all bands and valleys, is 21.5 mₑ. At the edge's own wavevector, the next band of its spin lies 0.03 eV higher. Among the states within 0.1 eV of the edge, that vertical distance falls to about 0.02 eV.", "The gap of these bands, 1.22 eV, is well under HSE06's, 2.53, so their edges may be other states than the real ones, or have other shapes.", "The magnetic cell is twice as large as the crystal's primitive cell. That folds the bands, so the next band can be the same one, brought from another wavevector."], "on_the_method": {"known_error": "We have no test on magnets or on bands as narrow as its electrons' and holes', whose masses depend strongly on the functional, and whose real carriers often hop as small polarons."}}, "run_times": {"this_property": ["r²SCAN single point with band energies, 4 runs (24 atoms, 96 k-points, spin-polarised): from 4.5 min (bands at 55 k-points) to 10 min (bands at 320 k-points) on 16 vCPUs (Intel Xeon), summing to 26 min.", "BoltzTraP2, band interpolation and Boltzmann transport (24 atoms, 24 bands, 304 irreducible k-points): 5 s on 4 vCPUs (AMD EPYC).", "Together these used 7.0 vCPU-hours."]}}